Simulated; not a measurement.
{"formula": "Sr2SiN2", "space_group": "Cmce", "property": "plasma frequency and Fermi velocity", "method": {"name": "r²SCAN", "program": "The DFT code and BoltzTraP2 26.3.1", "known_error": "In our tests on 28 metals, its plasma frequencies missed the measured ones by 13% in the median and were mostly too high, most of all in the magnets Fe and FeSn, at 1.7 and 2.6 times the measured."}, "notes": ["The sums over the Fermi surface are at 300 K, without spin–orbit coupling. The plasma frequency is Drude's, unscreened. All electrons are taken to have one mean free path λ, which isn't calculated. Correlations that make electrons heavier are left out."], "caution": "Some of these results are doubtful; see the notes after them.", "values": {"plasma_frequency_eV": 1.04, "rms_fermi_velocity_1e5_m_per_s": 3.95, "resistivity_times_mean_free_path_1e-16_ohm_m2": 199, "lowest_plasma_frequency_eV": 0.25, "highest_plasma_frequency_eV": 1.65, "resistivity_times_mean_free_path_along_best_axis_1e-16_ohm_m2": 84.1, "resistivity_times_mean_free_path_along_worst_axis_1e-16_ohm_m2": null}, "structure": {"cell": {"a": 5.412, "b": 11.202, "c": 12.011}, "sites": [["Sr", "8f", 0, 0.053, 0.1408], ["Sr", "8f", 0, 0.1424, 0.5688], ["Si", "8f", 0, 0.2353, 0.3278], ["N", "8f", 0, 0.0847, 0.36], ["N", "8f", 0, 0.1629, 0.9342]], "relaxed_in": "r²SCAN", "starting_structure": "a guess, made by putting other elements into another crystal's structure, and relaxing or resizing it with learned potentials"}, "ground_state": {"method": "r²SCAN", "program": "dft", "energy_above_hull_meV_per_atom": 108, "magnetic_order": "none"}, "notes_on_the_results": {"notes": ["The plasma frequency is 1.65 eV along a, 0.70 along c and 0.25 along b, with a root mean square of 1.04. On their own k-mesh, these sums have 0.049 states per eV and atom at the Fermi level.", "The resistivity times λ is 84.1 × 10⁻¹⁶ Ω m² along a, 387 along c and 1600 along b, with a harmonic mean of 199. A product of over 999 isn't given as a value, since it is only rough, and the k-mesh's noise can make it far too low.", "These figures aren't quite converged: between the two densest k-meshes that were used, the lowest, the middle and the highest plasma frequency differ by 0.06, 0.03 and 0.10 eV, and their root mean square by 5%.", "A check of the slopes at some points suggests that the interpolation makes the plasma frequency about 4% too low.", "In this method it has few carriers, whose number rests on a slight overlap of the bands, so these figures are only rough.", "The remaining notes are on the crystal's structure and ground state.", "The ground state's bands, in r²SCAN, touch or overlap only slightly, and that functional can close a real gap."]}, "run_times": {"this_property": ["r²SCAN single point with band energies, 26 runs (20 atoms, 144 k-points): from 15 s (bands at 50 k-points) to 99 s (bands at 1,370 k-points) on 16 vCPUs (AMD EPYC), summing to 22 min.", "BoltzTraP2, band interpolation and Boltzmann transport, 5 runs (20 atoms, 4 bands): from 2 s (50 irreducible k-points) to 24 s (1,980 irreducible k-points) on 4 vCPUs (AMD EPYC), summing to 36 s.", "BoltzTraP2, band interpolation and Boltzmann transport, 2 runs (20 atoms, 4 bands): 1.7 min (5,478 irreducible k-points) and 13 min (14,858 irreducible k-points) on 32 vCPUs.", "Together these used 14 vCPU-hours."]}}